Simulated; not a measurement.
{"series": "Reactions of Ru(EtCp)(dmpd), by its Ru–EtCp, at models of a dielectric's sites", "what_changes": "the site", "about": "These values are gathered from the members' own records, and the series may have further members that aren't given here. A pair of members is compared in the methods that have both. The methods disagree on it if two put it in opposite orders, each by more than any stated margin, and it's otherwise too close to tell if one is within that margin. Signs are counted likewise. A percentage is null where the mean size is within the margin. Agreement between methods doesn't show that they're right.", "quantities": [{"quantity": "the reaction's enthalpy at 298 K, in kJ/mol", "methods_and_checks": ["Single points in def2-TZVPD in PySCF, on ωB97X-D3(BJ) structures (or in a few cases ωB97X-V's) that the learned potential OrbMol-v2 proposed, with harmonic thermal terms. Each is one reaction of free molecules in the gas, which was listed by rule, and the pair may react faster in another way. Against measurements on small molecules, ωB97M-V missed three of our five marks. Its reaction enthalpies are off by 7 kJ/mol on average (8%) in 27 cases with no transition metal, which passed, and by 20 (24%) in 14 with one, which missed. Its 16 rates of abstraction are off threefold on average, which passed. Its 12 other rates are off twentyfold, and their changes between like cases by 106%, which missed. The worst are its only two of transition metals: Ti(NMe2)4 with NH3 is ten million times too slow, for no known reason, and Fe(CO)4 with H2, which changes spin, 20,000 times too fast. Its 20 activation energies are off by 7 kJ/mol (42%), which missed. In that order CCSD(T), which lacks that Ti case, is off by 6%, 16%, elevenfold, eightfold and 21%. Four more cases have no calculated rate. Nearly all the rates are of silanes and germanes, and none is of Mo, W, Ru, Rh or Ir, nor of an exchange between centres, a silylation, an addition to an oxo or a transfer of O. The second reactant is a small molecule that stands for one site of a surface, and its other groups only cap the bonds that would go on into the solid. It's free in the gas, so it lacks the solid's stiffness, crowding and neighbouring sites, and a cap that bends round and binds can set a value or a trend. Each molecule is taken as a monomer, though some dimerise, as many of Al's do. No site's model was checked against a measurement on a surface. So a small difference between two sites may be chance."], "members": [{"member": "a hydride on nitride (silicon nitride, as SiH(NH2)3), at its Si–H: Ru(EtCp)(dmpd) + SiH(NH2)3 → RuH(dmpd) + Si(NH2)3(cyclo[C(CH2CH3)CHCHCHCH]) (dmpd is 2,4-dimethylpentadienyl, C7H11) (EtCp is ethylcyclopentadienyl, C7H9)", "ωB97M-V": 297.2, "PW6B95-D3(BJ)": 301.9, "PBE0-D3(BJ)": 290.1, "r²SCAN-D4": 283.9}, {"member": "a phenolic hydroxyl (an oxidised carbon mask, or a resist, as C6H5OH), at its H–OC6H5: Ru(EtCp)(dmpd) + C6H5OH → Ru(OC6H5)(dmpd) + EtCpH (dmpd is 2,4-dimethylpentadienyl, C7H11) (EtCp is ethylcyclopentadienyl, C7H9)", "note": "In the product the new group has bent back and binds the metal again (Ru–C 2.26 Å, order 0.20; Ru–C 2.35 Å, order 0.30), which lowers its enthalpy and entropy. A surface may not allow that, unless it's by a neighbouring group of the site itself.", "ωB97M-V": 197.2, "PW6B95-D3(BJ)": 192.4, "PBE0-D3(BJ)": 192.2, "r²SCAN-D4": 174.5}, {"member": "a silanol on nitride (silicon nitride, as Si(OH)(NH2)3), at its H–OSi(NH2)3: Ru(EtCp)(dmpd) + Si(OH)(NH2)3 → Ru(OSi(NH2)3)(dmpd) + EtCpH (dmpd is 2,4-dimethylpentadienyl, C7H11) (EtCp is ethylcyclopentadienyl, C7H9)", "note": "In the product the new group has bent back and binds the metal again (Ru–N 2.19 Å, order 0.38), which lowers its enthalpy and entropy. A surface may not allow that, unless it's by a neighbouring group of the site itself. Its own record has other doubts.", "ωB97M-V": 161.9, "PW6B95-D3(BJ)": 160.6, "PBE0-D3(BJ)": 159.1, "r²SCAN-D4": 143.7}, {"member": "a silanol, in a model with no Si–H (silica, as Si(OH)4), at its H–OSi(OH)3: Ru(EtCp)(dmpd) + Si(OH)4 → Ru(OSi(OH)3)(dmpd) + EtCpH (dmpd is 2,4-dimethylpentadienyl, C7H11) (EtCp is ethylcyclopentadienyl, C7H9)", "note": "In the product the new group has bent back and binds the metal again (Ru–O 2.22 Å, order 0.22), which lowers its enthalpy and entropy. A surface may not allow that, unless it's by a neighbouring group of the site itself. Its own record has other doubts.", "ωB97M-V": 190.9, "PW6B95-D3(BJ)": 189.4, "PBE0-D3(BJ)": 191.9, "r²SCAN-D4": 173.5}, {"member": "an amino group (silicon nitride, as Si(NH2)4), at its H–NHSi(NH2)3: Ru(EtCp)(dmpd) + Si(NH2)4 → Ru(NHSi(NH2)3)(dmpd) + EtCpH (dmpd is 2,4-dimethylpentadienyl, C7H11) (EtCp is ethylcyclopentadienyl, C7H9)", "note": "In the product the new group has bent back and binds the metal again (Ru–N 2.21 Å, order 0.36), which lowers its enthalpy and entropy. A surface may not allow that, unless it's by a neighbouring group of the site itself.", "ωB97M-V": 167.0, "PW6B95-D3(BJ)": 165.4, "PBE0-D3(BJ)": 160.5, "r²SCAN-D4": 150.0}, {"member": "an amino group (silicon nitride, as Si(NH2)4), at its Si–NH2: Ru(EtCp)(dmpd) + Si(NH2)4 → Ru(dmpd)(NH2) + Si(NH2)3(cyclo[C(CH2CH3)CHCHCHCH]) (dmpd is 2,4-dimethylpentadienyl, C7H11) (EtCp is ethylcyclopentadienyl, C7H9)", "note": "Its own record has doubts.", "ωB97M-V": 312.5, "PW6B95-D3(BJ)": 307.8, "PBE0-D3(BJ)": 296.6, "r²SCAN-D4": 287.4}], "agreement": {"margin": 4.0, "all methods": {"on_each_member's_sign": {"agree": 6, "disagree": 0}, "on_each_pair's_order": {"agree": 12, "disagree": 0, "too_close_to_tell": 3}}, "PW6B95-D3(BJ) against ωB97M-V": {"on_each_member's_sign": {"agree": 6, "disagree": 0}, "on_each_pair's_order": {"agree": 14, "disagree": 0, "too_close_to_tell": 1}, "mean_difference": -1.53, "mean_absolute_difference_as_percent_of_the_mean_size": 1.4, "mean_absolute_difference_in_changes_between_members_as_percent_of_their_mean_size": 5.0}, "PBE0-D3(BJ) against ωB97M-V": {"on_each_member's_sign": {"agree": 6, "disagree": 0}, "on_each_pair's_order": {"agree": 13, "disagree": 0, "too_close_to_tell": 2}, "mean_difference": -6.05, "mean_absolute_difference_as_percent_of_the_mean_size": 2.9, "mean_absolute_difference_in_changes_between_members_as_percent_of_their_mean_size": 8.6}, "r²SCAN-D4 against ωB97M-V": {"on_each_member's_sign": {"agree": 6, "disagree": 0}, "on_each_pair's_order": {"agree": 13, "disagree": 0, "too_close_to_tell": 2}, "mean_difference": -19.0, "mean_absolute_difference_as_percent_of_the_mean_size": 8.6, "mean_absolute_difference_in_changes_between_members_as_percent_of_their_mean_size": 6.7}}}, {"quantity": "the enthalpy of the fastest path's highest saddle over the free reactants at 298 K, in kJ/mol", "methods_and_checks": ["Single points in def2-TZVPD in PySCF, on ωB97X-D3(BJ) structures (or in a few cases ωB97X-V's) that the learned potential OrbMol-v2 proposed, with harmonic thermal terms. Each is one reaction of free molecules in the gas, which was listed by rule, and the pair may react faster in another way. Against measurements on small molecules, ωB97M-V missed three of our five marks. Its reaction enthalpies are off by 7 kJ/mol on average (8%) in 27 cases with no transition metal, which passed, and by 20 (24%) in 14 with one, which missed. Its 16 rates of abstraction are off threefold on average, which passed. Its 12 other rates are off twentyfold, and their changes between like cases by 106%, which missed. The worst are its only two of transition metals: Ti(NMe2)4 with NH3 is ten million times too slow, for no known reason, and Fe(CO)4 with H2, which changes spin, 20,000 times too fast. Its 20 activation energies are off by 7 kJ/mol (42%), which missed. In that order CCSD(T), which lacks that Ti case, is off by 6%, 16%, elevenfold, eightfold and 21%. Four more cases have no calculated rate. Nearly all the rates are of silanes and germanes, and none is of Mo, W, Ru, Rh or Ir, nor of an exchange between centres, a silylation, an addition to an oxo or a transfer of O. The second reactant is a small molecule that stands for one site of a surface, and its other groups only cap the bonds that would go on into the solid. It's free in the gas, so it lacks the solid's stiffness, crowding and neighbouring sites, and a cap that bends round and binds can set a value or a trend. Each molecule is taken as a monomer, though some dimerise, as many of Al's do. No site's model was checked against a measurement on a surface. So a small difference between two sites may be chance."], "members": [{"member": "a hydride on nitride (silicon nitride, as SiH(NH2)3), at its Si–H: Ru(EtCp)(dmpd) + SiH(NH2)3 → RuH(dmpd) + Si(NH2)3(cyclo[C(CH2CH3)CHCHCHCH]) (dmpd is 2,4-dimethylpentadienyl, C7H11) (EtCp is ethylcyclopentadienyl, C7H9)", "note": "The highest saddle is also held by another of the model's groups (Ru–N 2.16 Å, order 0.40). Unless that is a neighbouring group of the site itself, a surface may not offer it, so the saddle may lie too low.", "ωB97M-V": 178.0, "PW6B95-D3(BJ)": 167.4, "PBE0-D3(BJ)": 163.7, "r²SCAN-D4": 159.7}, {"member": "a phenolic hydroxyl (an oxidised carbon mask, or a resist, as C6H5OH), at its H–OC6H5: Ru(EtCp)(dmpd) + C6H5OH → Ru(OC6H5)(dmpd) + EtCpH (dmpd is 2,4-dimethylpentadienyl, C7H11) (EtCp is ethylcyclopentadienyl, C7H9)", "ωB97M-V": 151.0, "PW6B95-D3(BJ)": 148.3, "PBE0-D3(BJ)": 141.0, "r²SCAN-D4": 118.2}, {"member": "a silanol on nitride (silicon nitride, as Si(OH)(NH2)3), at its H–OSi(NH2)3: Ru(EtCp)(dmpd) + Si(OH)(NH2)3 → Ru(OSi(NH2)3)(dmpd) + EtCpH (dmpd is 2,4-dimethylpentadienyl, C7H11) (EtCp is ethylcyclopentadienyl, C7H9)", "note": "The highest saddle is also held by another of the model's groups (Ru–N 2.16 Å, order 0.44). Unless that is a neighbouring group of the site itself, a surface may not offer it, so the saddle may lie too low. Its own record has other doubts.", "ωB97M-V": 126.6, "PW6B95-D3(BJ)": 126.5, "PBE0-D3(BJ)": 116.5, "r²SCAN-D4": 99.6}, {"member": "a silanol, in a model with no Si–H (silica, as Si(OH)4), at its H–OSi(OH)3: Ru(EtCp)(dmpd) + Si(OH)4 → Ru(OSi(OH)3)(dmpd) + EtCpH (dmpd is 2,4-dimethylpentadienyl, C7H11) (EtCp is ethylcyclopentadienyl, C7H9)", "note": "Its own record has doubts.", "ωB97M-V": 152.4, "PW6B95-D3(BJ)": 149.8, "PBE0-D3(BJ)": 137.1, "r²SCAN-D4": 113.5}, {"member": "an amino group (silicon nitride, as Si(NH2)4), at its H–NHSi(NH2)3: Ru(EtCp)(dmpd) + Si(NH2)4 → Ru(NHSi(NH2)3)(dmpd) + EtCpH (dmpd is 2,4-dimethylpentadienyl, C7H11) (EtCp is ethylcyclopentadienyl, C7H9)", "note": "The highest saddle is also held by another of the model's groups (Ru–N 2.16 Å, order 0.45). Unless that is a neighbouring group of the site itself, a surface may not offer it, so the saddle may lie too low.", "ωB97M-V": 157.8, "PW6B95-D3(BJ)": 156.1, "PBE0-D3(BJ)": 140.6, "r²SCAN-D4": 128.1}, {"member": "an amino group (silicon nitride, as Si(NH2)4), at its Si–NH2: Ru(EtCp)(dmpd) + Si(NH2)4 → Ru(dmpd)(NH2) + Si(NH2)3(cyclo[C(CH2CH3)CHCHCHCH]) (dmpd is 2,4-dimethylpentadienyl, C7H11) (EtCp is ethylcyclopentadienyl, C7H9)", "note": "The highest saddle is also held by another of the model's groups (Ru–N 2.18 Å, order 0.40). Unless that is a neighbouring group of the site itself, a surface may not offer it, so the saddle may lie too low. Its own record has other doubts.", "ωB97M-V": 220.3, "PW6B95-D3(BJ)": 225.4, "PBE0-D3(BJ)": 213.5, "r²SCAN-D4": 200.8}], "agreement": {"margin": 4.0, "all methods": {"on_each_member's_sign": {"agree": 6, "disagree": 0}, "on_each_pair's_order": {"agree": 12, "disagree": 0, "too_close_to_tell": 3}}, "PW6B95-D3(BJ) against ωB97M-V": {"on_each_member's_sign": {"agree": 6, "disagree": 0}, "on_each_pair's_order": {"agree": 14, "disagree": 0, "too_close_to_tell": 1}, "mean_difference": -2.1, "mean_absolute_difference_as_percent_of_the_mean_size": 2.3, "mean_absolute_difference_in_changes_between_members_as_percent_of_their_mean_size": 15.7}, "PBE0-D3(BJ) against ωB97M-V": {"on_each_member's_sign": {"agree": 6, "disagree": 0}, "on_each_pair's_order": {"agree": 12, "disagree": 0, "too_close_to_tell": 3}, "mean_difference": -12.3, "mean_absolute_difference_as_percent_of_the_mean_size": 7.5, "mean_absolute_difference_in_changes_between_members_as_percent_of_their_mean_size": 13.0}, "r²SCAN-D4 against ωB97M-V": {"on_each_member's_sign": {"agree": 6, "disagree": 0}, "on_each_pair's_order": {"agree": 14, "disagree": 0, "too_close_to_tell": 1}, "mean_difference": -27.7, "mean_absolute_difference_as_percent_of_the_mean_size": 16.9, "mean_absolute_difference_in_changes_between_members_as_percent_of_their_mean_size": 26.2}}}]}